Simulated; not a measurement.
{"formula": "Ta4NiAs", "space_group": "I422", "property": "plasma frequency and Fermi velocity", "method": {"name": "r²SCAN", "program": "The DFT code and BoltzTraP2 26.3.1", "known_error": "In our tests on 28 metals, its plasma frequencies missed the measured ones by 13% in the median and were mostly too high, most of all in the magnets Fe and FeSn, at 1.7 and 2.6 times the measured."}, "notes": ["BoltzTraP2 interpolated the bands from 196 irreducible k-points. The sums over the Fermi surface are at 300 K, without spin–orbit coupling. The plasma frequency is Drude's, unscreened. All electrons are taken to have one mean free path λ, which isn't calculated. Correlations that make electrons heavier are left out."], "values": {"plasma_frequency_eV": 3.27, "rms_fermi_velocity_1e5_m_per_s": 3.61, "resistivity_times_mean_free_path_1e-16_ohm_m2": 17.2, "lowest_plasma_frequency_eV": 2.58, "highest_plasma_frequency_eV": 4.33, "resistivity_times_mean_free_path_along_best_axis_1e-16_ohm_m2": 9.9, "resistivity_times_mean_free_path_along_worst_axis_1e-16_ohm_m2": 27.2}, "structure": {"cell": {"a": 6.203, "c": 4.989}, "sites": [["Ta", "8j", 0.1586, 0.6586, 0.25], ["Ni", "2a", 0, 0, 0], ["As", "2b", 0, 0, 0.5]], "relaxed_in": "r²SCAN", "starting_structure": "a guess, made by putting other elements into another crystal's structure, and relaxing or resizing it with learned potentials"}, "ground_state": {"method": "r²SCAN", "program": "dft", "energy_above_hull_meV_per_atom": 0, "magnetic_order": "none"}, "notes_on_the_results": {"notes": ["The plasma frequency is 2.58 eV in the ab plane and 4.33 along c, with a root mean square of 3.27. On their own k-mesh, these sums have 0.50 states per eV and atom at the Fermi level.", "The resistivity times λ is 27.2 × 10⁻¹⁶ Ω m² in the ab plane and 9.90 along c, with a harmonic mean of 17.2."]}, "run_times": {"this_property": ["r²SCAN single point with band energies, 3 runs (6 atoms, 8×8×8 k-mesh): from 17 s (bands at 84 k-points) to 28 s (bands at 320 k-points) on 4 vCPUs (AMD EPYC), summing to 65 s.", "BoltzTraP2, band interpolation and Boltzmann transport, 2 runs (6 atoms, 5 bands): 2 s (84 irreducible k-points) and 3 s (196 irreducible k-points) on 4 vCPUs (AMD EPYC).", "Together these used 4.7 vCPU-minutes."]}}